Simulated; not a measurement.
{"film": "amorphous In–Ga oxide (In:Ga = 1:1)", "defect": "an oxygen vacancy", "series": "Oxygen vacancies in amorphous In–Ga oxide (In:Ga = 1:1), from site to site", "method": "Plane-wave PAW DFT in our DFT code, at the one k-point (¼, ¼, ¼) and at the film's own fixed lattice. r²SCAN found the structures, with the middle of a smooth cutoff at 330 eV in the searches and then at 540 eV. HSE06, DD-PBE0 and HISS are single points at those structures, at 510 eV. DD-PBE0 has 1/ε∞ = 0.275 of exact exchange, by the film's calculated ε∞, and HISS is a double range-separated hybrid. An even number of electrons was relaxed without spin, and then tested for a lower magnetic state in r²SCAN, but in the hybrids only at saddles with a narrow gap. \"HSE06, relaxed\" is no single point, but has each structure converged again in HSE06. At each charge DFT relaxed starting structures about the site, and for a full shell that stayed there a learned potential proposed more. The lowest form at the site was taken, which needn't be the lowest in the cell. Where hops were searched, it then settled, step by step, into any lower minimum that it reaches with its electrons kept, either over less than 0.2 eV or, if that minimum is no hop away, by a way no higher than its lowest hop. Values are for the settled form unless they say otherwise. A vacancy lies at that O site of the perfect film which is left over when all O are matched to those by the least movement, so it can move while trapped electrons stay on some of the same metals. An ionised one often settles at another site, and its main level then includes that move. Annealing, which wasn't done, would let an ionised one find lower sites and the glass close up further about it, and so raise its levels. A hop moves an O or H by over 1.5 Å to another site, or changes what an H is bonded to. It keeps any trapped electrons at every minimum and saddle on its way, and in r²SCAN has a barrier back of at least 0.15 eV. Its barrier is r²SCAN's highest saddle over the start, with no zero-point energy or correction for images. Where it has several, those within 0.1 eV of that one were tested too, and some lower ones, as where its prefactor is large. Its rate adds the waiting time over any of them that lengthens the wait by a quarter or more in some method. An untested one may still be the slowest. A rate is along that one way, and counts no time in any minimum but the start. A hop's end may fall further. A single hop may be undone, so these aren't the activation energies of diffusion. Climbing-image nudged elastic bands (NEBs) ran towards the likeliest neighbouring minima. A saddle was sought at each hump, and any that converged was relaxed down both sides, until saddles, or NEBs with no hump, joined the two ends, or a few rounds had run. The lowest hops found are given, with each sort of end in turn. Rates are from harmonic transition-state theory with quantum modes and no thermal expansion, times Skodje and Truhlar's tunnelling factor for a parabolic barrier. A prefactor is one saddle's rate divided by exp(−barrier/kT), so it includes the zero-point energy, which the barrier leaves out. Every method's rate has r²SCAN's prefactor, in which any other mode within 15 cm⁻¹ of zero counts as 15. The modes are the whole cell's, at the lower cutoff. Structures and charges are r²SCAN's. In, Ga and Zn count as bonded to O within 2.65, 2.35 and 2.5 Å, and to H within 2.45, 2.2 and 2.25. A bond to O is broken or made if it passes that by 0.15 Å on both sides. Coordinates are in Å from the O, the vacant site, the H or the middle of two H.", "film's_making": "The film is modelled by 8 cubic, periodic and stoichiometric cells of 180 atoms, with no surface and no hydrogen of their own. A learned potential cooled each from a melt, at 10 K/ps from 1,900 to 700 K, at no pressure. r²SCAN relaxed the cells to zero pressure, though a cube keeps a shear stress of about 1 GPa, and aged them: it put a vacancy (neutral, and +2) or a proton at each O, or a hydride beside each metal atom, relaxed, undid that and relaxed again, and kept any form that was over 0.04 eV lower with no O–O or metal–metal bond. A wider search can still find lower ones. A sputtered or ALD film isn't made so, and its structure may differ.", "known_errors": "At 34 sites r²SCAN's search was repeated with twice the effort and another seed. Of their 50 lowest barriers, 37 stayed within 0.05 eV. The rest moved by a median of 24%, and three several-fold, mostly as the defect began in another form. At the full cutoff and with opposite finite differences, 12 hops' r²SCAN prefactors moved by 0.08 of a decade (root mean square; 20%), but the harmonic approximation itself wasn't tested. Converged again in cells eight times as large, in r²SCAN at the lower cutoff, 61 barriers moved by 0.10 eV (root mean square; 12% of their mean), and most where the defect rearranges the film widely. Nine more had saddles whose filled level lay over r²SCAN's conduction edge or within 0.3 eV of it, and at least four of those ionised. Even with their electrons kept at the defect, the nine fell by 25% on average (17% in HSE06 at those structures), and two by over 75%. At the same structures, 31 r²SCAN barriers differed in VASP by 0.05 eV (root mean square; 6%). Against the RPA at the same structures, 36 barriers of defects with H were on average 12% lower in r²SCAN, and 7 to 8% in HSE06 and DD-PBE0, while HISS's scattered by 12%. For 24 of bare vacancies, the root mean square difference was 5% in HSE06 and DD-PBE0, 10% in r²SCAN and 14% in HISS. ", "lab_check": "We found no measured barrier or rate that is known to be this defect's, so these values are unchecked. Models of films' anneals and transistors' drift that were built on like calculations have missed their tests against measurements.", "cell": {"atoms": "In36 Ga36 O108", "side_Å": 13.31, "film's_density_g/cm³": 6.02}, "site": "cell 4, site 163 (In3), an O that was chosen at random, apart from its cell's others", "charges": [{"charge": "+2", "start": {"vacant_O_site_in_the_perfect_film,_which_isn't_the_chosen_one": {"its_metals_(and_how_many_O_each_has)": "In at 2.00 Å (6 O), In at 2.09 Å (5 O), In at 2.13 Å (6 O)", "Bader_charge_e": -1.27, "electron's_potential_energy_over_the_mean_at_O_eV": 0.57}}, "search": "26 relaxations at neighbouring places, 77 NEBs and 86 saddles", "hops": [{"hop": "the vacancy moves", "saddles_on_the_way": 7, "at_the_highest": "a rearrangement on the way", "film's_change": {"furthest_move": "O by 3.04 Å", "move_over_0.5_Å": "12 O, 1 Ga and 1 In", "bonds_broken": "7 In–O and 3 Ga–O", "bonds_made": "8 In–O and 3 Ga–O"}, "saddle": {"its_unstable_mode_moves_most": "O", "moving_O's_metals": "Ga at 1.82 Å (4 O), In at 1.96 Å (4 O)", "atoms_within_3.5_Å_of_the_moving_O_xyz": "O 0.00 0.00 0.00; Ga 1.16 1.29 -0.55; In 0.34 -1.92 0.23; O 0.47 2.29 0.97; O -2.12 1.62 -0.13; In -1.51 1.48 1.89; O -1.74 -2.32 -0.24; In -2.77 -0.26 -1.00; O 1.58 -0.42 -2.47; O -1.57 -0.01 -2.75; O 0.57 2.74 -1.57; Ga -0.05 -0.89 -3.27; O 3.01 -0.63 1.45; O 3.02 1.43 -0.66; O 1.91 -2.79 -0.79", "imaginary_wavenumber_cm⁻¹": 67}, "end": {"metals_about_the_emptied_site": "In4"}, "end_over_the_start_eV": {"r²SCAN": 0.37, "HSE06": 0.4, "DD-PBE0": 0.41, "HISS": 0.38, "HSE06, relaxed": 0.4}, "barrier_eV": {"r²SCAN": 0.54, "HSE06": 0.58, "DD-PBE0": 0.58, "HISS": 0.55, "HSE06, relaxed": 0.54}, "barrier's_range_across_methods": {"eV": 0.05, "percent_of_their_mean": 8}, "repeats": [{"method": "Exact exchange with RPA correlation in our DFT code, on r²SCAN's orbitals, with a screening cutoff of 200 eV and at the same k-point and structures. The program warns of so coarse a mesh, but in one InGaZnO₄ cell a 2×2×2 one moved a level and two barriers by under 0.01 eV (about 1% of a barrier).", "barrier_eV": 0.62}], "zero-point_change_eV": -0.02, "other_saddles_that_slow_it": [{"over_r²SCAN's_highest_eV": {"r²SCAN": -0.07, "HSE06": -0.08, "DD-PBE0": -0.07, "HISS": -0.07}, "imaginary_wavenumber_cm⁻¹": 39, "zero-point_change_eV": -0.01, "prefactor_THz": {"100 °C": 34.0, "250 °C": 37.0, "400 °C": 39.0}}, {"over_r²SCAN's_highest_eV": {"r²SCAN": -0.09, "HSE06": -0.07, "DD-PBE0": -0.07, "HISS": -0.07}, "imaginary_wavenumber_cm⁻¹": 50, "zero-point_change_eV": -0.01, "prefactor_THz": {"100 °C": 62.0, "250 °C": 66.0, "400 °C": 67.0}}, {"over_r²SCAN's_highest_eV": {"r²SCAN": -0.13, "HSE06": -0.12, "DD-PBE0": -0.11, "HISS": -0.06}, "imaginary_wavenumber_cm⁻¹": 49, "zero-point_change_eV": -0.02, "prefactor_THz": {"100 °C": 19.0, "250 °C": 19.0, "400 °C": 19.0}}, {"over_r²SCAN's_highest_eV": {"r²SCAN": -0.16, "HSE06": -0.29, "DD-PBE0": -0.29, "HISS": -0.38}, "imaginary_wavenumber_cm⁻¹": 54, "zero-point_change_eV": 0.02, "prefactor_THz": {"100 °C": 4.8, "250 °C": 5.8, "400 °C": 6.4}}, {"over_r²SCAN's_highest_eV": {"r²SCAN": -0.17, "HSE06": -0.11, "DD-PBE0": -0.09, "HISS": 0.01}, "imaginary_wavenumber_cm⁻¹": 83, "zero-point_change_eV": -0.04, "prefactor_THz": {"100 °C": 11.0, "250 °C": 9.8, "400 °C": 9.2}}, {"over_r²SCAN's_highest_eV": {"r²SCAN": -0.27, "HSE06": -0.26, "DD-PBE0": -0.25, "HISS": -0.19}, "imaginary_wavenumber_cm⁻¹": 40, "zero-point_change_eV": -0.02, "prefactor_THz": {"100 °C": 5.7, "250 °C": 5.5, "400 °C": 5.4}}], "rates": {"100 °C": {"prefactor_THz": 220.0, "log10_of_the_rate_per_second": {"r²SCAN": 6.7, "HSE06": 6.1, "DD-PBE0": 5.9, "HISS": 5.4, "HSE06, relaxed": 6.6}, "range_in_decades": 1.3}, "250 °C": {"prefactor_THz": 230.0, "log10_of_the_rate_per_second": {"r²SCAN": 8.5, "HSE06": 8.0, "DD-PBE0": 7.9, "HISS": 7.5, "HSE06, relaxed": 8.4}, "range_in_decades": 1.0}, "400 °C": {"prefactor_THz": 240.0, "log10_of_the_rate_per_second": {"r²SCAN": 9.4, "HSE06": 9.1, "DD-PBE0": 8.9, "HISS": 8.6, "HSE06, relaxed": 9.3}, "range_in_decades": 0.8}}, "notes": ["Its rates count the other saddles given too, while the barrier and the prefactor beside them are those of r²SCAN's highest alone. A height over it is from single points at both saddles, as the search left them, with spin tested only at a narrow gap. Relaxed HSE06 takes HSE06's."]}, {"hop": "the vacancy moves", "saddles_on_the_way": 2, "film's_change": {"furthest_move": "O by 2.29 Å", "move_over_0.5_Å": "8 O, 3 Ga and 1 In", "bonds_broken": "2 In–O and 4 Ga–O", "bonds_made": "6 In–O and 1 Ga–O"}, "saddle": {"its_unstable_mode_moves_most": "O", "moving_O's_metals": "In at 2.15 Å (5 O), In at 2.22 Å (7 O), In at 2.32 Å (6 O)", "atoms_within_3.5_Å_of_the_moving_O_xyz": "O 0.00 0.00 0.00; In 1.95 -0.76 -0.48; In 0.67 1.96 0.80; In -1.29 -0.92 1.69; Ga -1.07 1.01 -2.15; O -0.72 1.04 2.40; O -0.05 2.40 -1.32; O 2.57 0.87 0.72; O -1.83 -2.26 0.23; O 1.03 -2.25 -1.85; O -2.38 -0.30 -2.30; O -3.08 0.27 1.30; Ga -2.69 -1.79 -1.30", "imaginary_wavenumber_cm⁻¹": 105}, "end": {"metals_about_the_emptied_site": "In2Ga"}, "end_over_the_start_eV": {"r²SCAN": -0.34, "HSE06": -0.11, "DD-PBE0": -0.07, "HISS": 0.05, "HSE06, relaxed": -0.1}, "barrier_eV": {"r²SCAN": 0.64, "HSE06": 0.84, "DD-PBE0": 0.88, "HISS": 1.02, "HSE06, relaxed": 0.84}, "barrier's_range_across_methods": {"eV": 0.38, "percent_of_their_mean": 45}, "zero-point_change_eV": -0.07, "rates": {"100 °C": {"prefactor_THz": 120.0, "log10_of_the_rate_per_second": {"r²SCAN": 5.5, "HSE06": 2.7, "DD-PBE0": 2.2, "HISS": 0.3, "HSE06, relaxed": 2.7}, "range_in_decades": 5.2}, "250 °C": {"prefactor_THz": 100.0, "log10_of_the_rate_per_second": {"r²SCAN": 7.9, "HSE06": 5.9, "DD-PBE0": 5.5, "HISS": 4.2, "HSE06, relaxed": 5.9}, "range_in_decades": 3.7}, "400 °C": {"prefactor_THz": 91.0, "log10_of_the_rate_per_second": {"r²SCAN": 9.2, "HSE06": 7.6, "DD-PBE0": 7.3, "HISS": 6.3, "HSE06, relaxed": 7.6}, "range_in_decades": 2.9}}}, {"hop": "the vacancy moves", "saddles_on_the_way": 7, "film's_change": {"furthest_move": "O by 2.93 Å", "move_over_0.5_Å": "12 O and 4 Ga", "bonds_broken": "5 In–O and 4 Ga–O", "bonds_made": "7 In–O and 2 Ga–O"}, "saddle": {"its_unstable_mode_moves_most": "O", "moving_O's_metals": "Ga at 1.88 Å (5 O), In at 2.05 Å (5 O), Ga at 2.24 Å (5 O)", "atoms_within_3.5_Å_of_the_moving_O_xyz": "O 0.00 0.00 0.00; Ga -0.22 1.21 1.42; In -0.16 -1.89 0.78; Ga 2.24 -0.06 0.08; O 1.70 1.80 0.77; O -1.47 -0.17 2.25; O 1.94 -1.83 0.71; O 2.23 -0.15 -1.75; O -0.21 -2.65 -1.17; O -0.91 2.72 0.56; In -2.06 1.89 -0.98; In 0.05 -1.31 -2.66; O -0.05 2.39 -2.03", "imaginary_wavenumber_cm⁻¹": 90}, "end": {"metals_about_the_emptied_site": "InGa2"}, "end_over_the_start_eV": {"r²SCAN": 0.28, "HSE06": 0.45, "DD-PBE0": 0.48, "HISS": 0.6, "HSE06, relaxed": 0.44}, "barrier_eV": {"r²SCAN": 0.66, "HSE06": 0.78, "DD-PBE0": 0.82, "HISS": 0.93, "HSE06, relaxed": 0.79}, "barrier's_range_across_methods": {"eV": 0.28, "percent_of_their_mean": 35}, "zero-point_change_eV": -0.06, "rates": {"100 °C": {"prefactor_THz": 33.0, "log10_of_the_rate_per_second": {"r²SCAN": 4.7, "HSE06": 3.0, "DD-PBE0": 2.5, "HISS": 0.9, "HSE06, relaxed": 2.9}, "range_in_decades": 3.8}, "250 °C": {"prefactor_THz": 26.0, "log10_of_the_rate_per_second": {"r²SCAN": 7.1, "HSE06": 5.9, "DD-PBE0": 5.5, "HISS": 4.4, "HSE06, relaxed": 5.9}, "range_in_decades": 2.7}, "400 °C": {"prefactor_THz": 24.0, "log10_of_the_rate_per_second": {"r²SCAN": 8.5, "HSE06": 7.5, "DD-PBE0": 7.3, "HISS": 6.4, "HSE06, relaxed": 7.5}, "range_in_decades": 2.1}}}]}, {"charge": "0", "start": {"vacant_O_site_in_the_perfect_film": {"its_metals_(and_how_many_O_each_has)": "In at 2.05 Å (5 O), In at 2.06 Å (5 O), In at 2.09 Å (5 O)", "Bader_charge_e": -1.26, "electron's_potential_energy_over_the_mean_at_O_eV": 0.25}, "trapped_electrons": {"of_the_highest_filled_level": "In with 4 O has 18% (and gains 0.56 e), In with 4 O has 11% (and gains 0.32 e), In with 4 O has 9% (and gains 0.31 e)", "closest_of_those_metals": "In–In at 3.03 Å, against 3.43 in the perfect film"}}, "search": "12 relaxations at neighbouring places, 10 NEBs and 11 saddles", "ionising": "It can give electrons to the conduction band. In r²SCAN the lowest such way found has its top 1.08 eV over the start. That is only an upper bound, and has no rate, since the band lies well over its true edge at this k-point.", "hops": [{"hop": "the vacancy moves", "saddles_on_the_way": 1, "at_the_highest": "a rearrangement on the way", "film's_change": {"furthest_move": "O by 2.24 Å", "move_over_0.5_Å": "2 O, 1 Ga and 1 In", "bonds_broken": "2 In–O and 1 Ga–O", "bonds_made": "3 In–O and 1 Ga–O"}, "saddle": {"its_unstable_mode_moves_most": "O", "moving_O's_metals": "In at 2.02 Å (4 O), In at 2.04 Å (4 O)", "atoms_within_3.5_Å_of_the_moving_O_xyz": "O 0.00 0.00 0.00; In 1.52 -1.32 0.16; In -1.77 0.68 0.75; O -0.67 2.26 1.48; Ga 0.78 2.71 0.40; O 0.69 2.54 -1.39; In -2.32 -1.77 -1.05; In -1.84 0.93 -2.45; O 1.06 -3.22 -0.36; O -0.24 -2.29 2.55; O 2.99 -1.10 -1.38; O -2.85 -0.74 1.86", "imaginary_wavenumber_cm⁻¹": 129}, "end": {"trapped_electrons": {"of_the_highest_filled_level": "In with 3 O has 17% (and gains 0.45 e)"}, "metals_about_the_emptied_site": "In2Ga"}, "end_over_the_start_eV": {"r²SCAN": 0.09, "HSE06": 0.43, "DD-PBE0": 0.61, "HISS": 0.88}, "barrier_eV": {"r²SCAN": 0.78, "HSE06": 0.83, "DD-PBE0": 0.86, "HISS": 0.97, "HSE06, relaxed": 0.81}, "barrier's_range_across_methods": {"eV": 0.19, "percent_of_their_mean": 23}, "repeats": [{"method": "Exact exchange with RPA correlation in our DFT code, on r²SCAN's orbitals, with a screening cutoff of 200 eV and at the same k-point and structures. The program warns of so coarse a mesh, but in one InGaZnO₄ cell a 2×2×2 one moved a level and two barriers by under 0.01 eV (about 1% of a barrier).", "barrier_eV": 0.85}], "zero-point_change_eV": -0.04, "rates": {"100 °C": {"prefactor_THz": 96.0, "log10_of_the_rate_per_second": {"r²SCAN": 3.5, "HSE06": 2.8, "DD-PBE0": 2.4, "HISS": 0.9, "HSE06, relaxed": 3.1}, "range_in_decades": 2.6}, "250 °C": {"prefactor_THz": 83.0, "log10_of_the_rate_per_second": {"r²SCAN": 6.4, "HSE06": 6.0, "DD-PBE0": 5.7, "HISS": 4.6, "HSE06, relaxed": 6.1}, "range_in_decades": 1.9}, "400 °C": {"prefactor_THz": 78.0, "log10_of_the_rate_per_second": {"r²SCAN": 8.1, "HSE06": 7.7, "DD-PBE0": 7.5, "HISS": 6.6, "HSE06, relaxed": 7.8}, "range_in_decades": 1.4}}, "notes": ["At the end, in r²SCAN, HSE06 and HISS, the highest filled level lies over the conduction edge or within 0.3 eV of it, so in a larger cell the band may take its electrons.", "At the end, the program warns of gap_may_close in HSE06 and DD-PBE0.", "At the end, relaxing in HSE06 led to another structure, with a move of 0.9 Å, so that has no value."]}]}], "note_on_the_runs": "A run of rough relaxations has up to four, with the time of all and the steps of the longest.", "run_times": ["rough r²SCAN relaxations of a search, in our DFT code, 13 runs (179 atoms): 312 to 603 s each on 8 vCPUs (AMD EPYC).", "rough r²SCAN bands, with their saddles and descents, in our DFT code, 87 runs (179 atoms): 203 to 1,793 s each on 8 vCPUs (AMD EPYC, Intel Xeon).", "r²SCAN saddle search and single point, in our DFT code, 5 runs (179 atoms): 282 to 530 s each on 8 vCPUs (AMD EPYC).", "single points in HSE06, DD-PBE0, HISS, with the search for lower states, in our DFT code, 8 runs (179 atoms): 38 to 105 s each on one H200.", "HSE06 saddle search and single point, in our DFT code, 4 runs (179 atoms): 29 to 43 s each on one H200.", "r²SCAN relaxation and single point, in our DFT code, 4 runs (179 atoms): 277 to 984 s each on 8 vCPUs (AMD EPYC).", "HSE06 relaxation and single point, in our DFT code, 3 runs (179 atoms): 21 to 31 s each on one H200.", "the whole cell's rough r²SCAN force constants, by finite differences, in our DFT code, 6 runs (179 atoms): 171 to 209 s each on one H200.", "single point with r²SCAN, then the RPA, in our DFT code, 4 runs (179 atoms): 102 to 109 s each on one H200.", "HSE06 relaxation and single point, in our DFT code (179 atoms): 30 s on one H100.", "the whole cell's rough r²SCAN force constants, by finite differences, in our DFT code, 3 runs (179 atoms): 198 to 228 s each on one H100.", "single points in r²SCAN, HSE06, DD-PBE0, HISS, with the search for lower states, in our DFT code, 7 runs (179 atoms): 42 to 108 s each on one H100.", "the whole cell's rough r²SCAN force constants, by finite differences, in our DFT code, 3 runs (179 atoms): 3,702 to 4,274 s each on 16 vCPUs (AMD EPYC)."]}